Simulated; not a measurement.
{"reaction": "Zr(NH2)3Cl + NH3 → Zr(NH2)4 + HCl", "what": "Protolysis in the gas: the NH2 of NH3 takes the place of Cl on Zr, and that leaves with its H.", "about": "One reaction of two uncharged molecules in the gas. The first is a precursor for atomic layer or chemical vapour deposition, a fragment of one or the product of its earlier exchanges, and the other a co-reactant, etchant, by-product or radical that it may meet. Such reactions run where doses overlap, and are only analogues of those on a surface. The reaction was listed by rule, so the same pair may react faster in another way, and its molecules may never have been made. Each is taken as a monomer, though some, such as BH3 and many of Al's, dimerise. Formulas show which atoms are joined, and no multiple bonds.", "method": {"program": "PySCF 2.15.1, in Gaussian basis sets with density fitting. Elements beyond Kr have scalar-relativistic core potentials, and lighter ones no relativity.", "search": "The learned potential OrbMol-v2 searched each molecule's shapes, conformers and spins. It sought the path from random guesses with the bonds half made, and by drawing the free molecules together, and followed each saddle down on both sides. Isomers of one complex are taken to interconvert freely.", "structures": "The lowest few forms of each molecule and the lowest path's saddles were relaxed in ωB97X-D3(BJ), in def2-TZVP with def2-SVP on C and H. So were that path's intermediates, and the reactants' complex and the deepest one where the potential binds them by over 34 kJ/mol, in one whole spin. That functional also gave the harmonic vibrations (by finite differences), the dipoles, the Mayer bond orders and the Hirshfeld charges, whose free atoms are spherical, spin-restricted Hartree–Fock ones.", "energies": "Single points on those structures in def2-TZVPD, with no counterpoise correction. ωB97M-V is the main method, and each molecule has the spin that is lowest in it. Open shells are unrestricted, and so is a singlet saddle, pair's complex or molecule with a partly filled d shell, where ωB97X-D3(BJ) finds that lower. Those states were tested for stability only in that functional, from which the others start. The d⁰ molecules of Cr, Ru and Os were tested too, unless a doubt says otherwise, but are taken as open shells only where all four functionals prefer that by 8 kJ/mol or more, since exact exchange favours it. Other singlet molecules are restricted and untested. r²SCAN has no exact exchange, and usually puts barriers too low. Spin–orbit coupling is left out, but for the levels of free O, OH and halogen atoms, which are from separate first-order PBE0 runs in our DFT code.", "CCSD(T)": "On restricted Hartree–Fock orbitals with a frozen core, in def2-TZVPP, plus MP2's change on going to def2-QZVPP. It isn't extrapolated to a complete basis. Transition metals' outer s and p shells, and the d shells of Ga to Br and In to I, are correlated in these valence bases with no counterpoise correction, which overbinds their saddles and complexes (by up to 26 kJ/mol, or 39%, in a few tests in MP2).", "thermal_terms": "Ideal gases at 1 bar, of rigid rotors with unscaled harmonic vibrations, each in one conformer. The entropy of modes under about 100 cm⁻¹ is damped by Grimme's formula. All the methods share these terms.", "rates": "Transition-state theory from the free reactants over each saddle, with Eckart's tunnelling. That is in series with their meeting, as hard spheres 5 Å across, and with the products' parting, by detailed balance with such a meeting (or for a single product, with its falling apart at kT/h). They're forward rates, in the limit of high pressure, with any complex in a steady state. An error of 10 kJ/mol changes one eightfold at 300 °C. The shared entropies' error can be tenfold too, and isn't in the spread."}, "known_errors": ["Against measurements on small molecules, ωB97M-V missed three of our five marks. Its reaction enthalpies are off by 7 kJ/mol on average (8%) in 27 cases with no transition metal, which passed, and by 20 (24%) in 14 with one, which missed. Its 16 rates of abstraction are off threefold on average, which passed. Its 12 other rates are off twentyfold, and their changes between like cases by 106%, which missed. The worst are its only two of transition metals: Ti(NMe2)4 with NH3 is ten million times too slow, for no known reason, and Fe(CO)4 with H2, which changes spin, 20,000 times too fast. Its 20 activation energies are off by 7 kJ/mol (42%), which missed. In that order CCSD(T), which lacks that Ti case, is off by 6%, 16%, elevenfold, eightfold and 21%. Four more cases have no calculated rate. Nearly all the rates are of silanes and germanes, and none is of Mo, W, Ru, Rh or Ir, nor of an exchange between centres, a silylation, an addition to an oxo or a transfer of O.", "In 47 random cases with a rate, most of them small, a separate search from other random starts gave one over ten times higher in 1 (2%), by 300,000 times, and over ten times lower in 2.", "DFT refines only the potential's lowest saddle for a stage, unless that fails. "], "molecules": {"Zr(NH2)3Cl": {"spin": "singlet", "reacting_bonds": ["Zr–Cl 2.39 Å, order 0.95"], "charges_e": ["Zr +0.74"], "dipole_D": 2.96, "symmetry_number": 3}, "NH3": {"spin": "singlet", "reacting_bonds": ["H–N 1.01 Å, order 1.00"], "dipole_D": 1.7, "symmetry_number": 3}, "Zr(NH2)4": {"spin": "singlet", "reacting_bonds": ["Zr–N 2.05 Å, order 0.96"], "charges_e": ["Zr +0.77"], "dipole_D": 0.01, "symmetry_number": 2}, "HCl": {"spin": "singlet", "reacting_bonds": ["H–Cl 1.28 Å, order 0.99"], "dipole_D": 1.26, "symmetry_number": 1}}, "reaction_enthalpy_at_298_K_kJ_mol": {"ωB97M-V": 111.1, "PW6B95-D3(BJ)": 116.2, "PBE0-D3(BJ)": 115.9, "r²SCAN-D4": 117.2, "CCSD(T)": 110.7, "range": "6.5 kJ/mol, 6% of their mean size", "signs": "agree"}, "of_which_zero_point_kJ_mol": -13.2, "reaction_entropy_at_298_K_J_mol_K": 4.8, "ωB97M-V_reaction_free_energy_at_1_bar_kJ_mol": {"100 °C": 109.3, "200 °C": 108.5, "300 °C": 107.5, "400 °C": 106.4}, "paths": [{"whole_spin": "singlet", "tries": 76, "path": "The lowest found. A lower one may exist.", "stages": [{"no_barrier": "On the potential the free products can fall together into the reactants' complex with no barrier. ωB97X-D3(BJ) single points at 20 places on that approach, from +1 to -211 kJ/mol over those molecules in their lowest spins, show none over 4 kJ/mol, though one between two of them wouldn't show, and that functional and basis tend to bind more than ωB97M-V does."}], "lowest_complexes_found": [{"what": "the reactants' complex", "enthalpy_over_the_free_reactants_at_298_K_kJ_mol": {"ωB97M-V": -62.7, "PW6B95-D3(BJ)": -54.9, "PBE0-D3(BJ)": -56.2, "r²SCAN-D4": -57.9, "range": "7.8 kJ/mol, 13% of their mean size", "signs": "agree"}, "entropy_at_298_K_J_mol_K": -130.8, "parting": ["Zr–Cl 2.43 Å, order 0.88", "H–N 1.02 Å, order 0.97"], "forming": ["Zr–N 2.48 Å, order 0.27", "H–Cl 3.09 Å, order 0.00"], "charge_on_the_first_reactants_atoms_e": -0.24}]}], "rates": {"no_saddle": "The methods enter only by the reaction's free energy, so their agreement says nothing of the rate's error.", "°C": [100, 200, 300, 400], "log10_rate_constant_cm3_per_molecule_and_s": {"ωB97M-V": [-24.7, -21.3, -19.1, -17.5], "PW6B95-D3(BJ)": [-25.4, -21.9, -19.6, -17.9], "PBE0-D3(BJ)": [-25.4, -21.9, -19.5, -17.9], "r²SCAN-D4": [-25.5, -22.0, -19.7, -18.0], "CCSD(T)": [-24.6, -21.3, -19.1, -17.5], "range": [0.9, 0.7, 0.6, 0.5]}, "ωB97M-V_log10_chance_per_collision": [-15.4, -12.1, -9.9, -8.4], "ωB97M-V_limited_at_300_°C_by": "the products' parting, so this is only a ceiling, and the need to line up can make the real rate far lower"}, "run_times": ["search over shapes, conformers and spins, with the learned potential OrbMol-v2, 4 runs (2 to 13 atoms): 10 to 36 s each on 4 vCPUs (AMD EPYC).", "ωB97X-D3(BJ) relaxations and vibrations, and single points in four functionals, in PySCF, 2 runs (11 to 13 atoms): 461 to 658 s each on 8 vCPUs (AMD EPYC).", "ωB97X-D3(BJ) relaxations and vibrations, and single points in four functionals, in PySCF, 2 runs (2 to 4 atoms): 8 to 16 s each on 4 vCPUs (AMD EPYC).", "search for a reaction's path, with the learned potential OrbMol-v2 (15 atoms): 487 s on 16 vCPUs (AMD EPYC).", "ωB97X-D3(BJ) single points along a path, in PySCF (15 atoms): 198 s on 8 vCPUs (AMD EPYC).", "ωB97X-D3(BJ) relaxation of a complex, its vibrations, and single points in four functionals, in PySCF (15 atoms): 789 s on 8 vCPUs (AMD EPYC).", "CCSD(T) in a triple-zeta basis, and MP2 in that and a quadruple-zeta one, in PySCF, 2 runs (11 to 13 atoms): 772 to 1,078 s each on 16 vCPUs (AMD EPYC).", "CCSD(T) in a triple-zeta basis, and MP2 in that and a quadruple-zeta one, in PySCF, 2 runs (2 to 4 atoms): 4 to 8 s each on 4 vCPUs (AMD EPYC)."]}